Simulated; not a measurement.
{"formula": "FrBi(SO4)2", "space_group": "R-3", "property": "band gap", "method": {"name": "HSE06, without phonons or spin–orbit coupling, but for the values that name the coupling", "program": "dft", "known_error": "In our tests on 56 compounds of Tl, Pb or Bi, HSE06 without spin–orbit coupling missed the measured gap by 0.5 eV on average, and was usually too wide."}, "notes": ["HSE06's band edges were sought on its k-mesh, at points where the ground state's bands lie at or near their edges, and where its own levels pointed to a narrower gap. So a place that symmetry doesn't fix is usually taken from those bands, and is only rough.", "The change that spin–orbit coupling makes to the gap is from HSE06 made self-consistent with it.", "In our tests on 16 gaps under 4 eV, HSE06 with the coupling was 0.2 eV narrower than measured on average, and it can be 1 eV narrower in an ionic crystal.", "Coordinates of k are in the reciprocal axes of the conventional cell.", "The remaining notes are on the crystal's structure and ground state.", "Nearly all the compounds of Fr from which the hull is built are copies of like elements' compounds, so a missing competing phase is likelier than usual."], "values": {"band_gap_eV": 5.92, "gap_type": "indirect, but nearly direct", "valence_top_at": "near k = (0, 0.25, 0.5)", "conduction_bottom_at": "zone-boundary point k = (0, 0, 1.5)", "least_direct_gap_eV": 5.94, "least_direct_gap_at": "zone-boundary point k = (0, 0, 1.5)", "band_gap_with_spin_orbit_eV": 4.62, "gap_type_with_spin_orbit": "direct, or nearly so", "least_direct_gap_with_spin_orbit_eV": 4.62}, "structure": {"cell": {"a": 5.191, "c": 27.11}, "sites": [["Fr", "3a", 0, 0, 0], ["Bi", "3b", 0, 0, 0.5], ["S", "6c", 0, 0, 0.2371], ["O", "6c", 0, 0, 0.2906], ["O", "18f", 0.003, 0.2715, 0.218]], "relaxed_in": "r²SCAN", "starting_structure": "a guess, made by putting other elements into another crystal's structure, with its cell estimated from like compounds, by learned potentials and a fit to DFT's volumes"}, "ground_state": {"method": "r²SCAN", "program": "dft", "energy_above_hull_meV_per_atom": 0, "band_gap_eV": 5.0, "band_gap_with_spin_orbit_eV": 3.74, "magnetic_order": "none"}, "run_times": {"this_property": ["HSE06 single point with band energies, 2 runs (12 atoms): 9 s (32 k-points, bands at 1 k-point) and 15 s (25 k-points, bands at 3 k-points) on 16 vCPUs (Intel Xeon).", "HSE06+SOC single point with band energies (12 atoms, 25 k-points, bands at 3 k-points): 4.8 min on 32 vCPUs (Intel Xeon).", "Together these used 2.6 vCPU-hours."]}}